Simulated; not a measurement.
{"title": "Ordered monolayers of R–COOH (R = biphenyl-4-yl) on bare Cu(100)", "method": "Plane-wave PAW DFT in VASP 6.6.1, at 0 K with no vibrations. rev-vdW-DF2 relaxed the structures, and r²SCAN+rVV10, optB88-vdW and BEEF-vdW are single points on those. The three vdW-DFs use VASP's recommended PAW datasets at 500 eV, and r²SCAN+rVV10 harder ones at 600 eV. The single points have real-space projectors, a dipole correction and on a metal a finer mesh of k-points than the relaxations. Smearing is Gaussian, of 0.15 eV on a metal and otherwise 0.03, and energies are extrapolated to none. At each density, rigid molecules with extended chains were packed from random starts, the learned potential PET-MAD-S with D3 relaxed and varied the best of those, and DFT relaxed the lowest few. The free molecule is the lowest of up to four conformers, with its chain extended.", "known_errors": "This kind of calculation missed our marks against measured monolayers, each of which was compared at its measured density, or else at the one with the lowest energy per molecule. For 33 layers the change of work function was off by 0.5 to 0.6 eV (69 to 87%, by the functional), mostly too negative, which is about as poor as guessing one value. Only 8 of those were measured from a clean face, and there rev-vdW-DF2 was off by 0.4 eV (56%). The tilts of 22 were off by 23° (109%), mostly too large. The thicknesses of 13 were off by 18%, and the densities of 18 by 19%, both mostly too small. The energies are unchecked. A second, harder search of 55 random layers found a packing over 0.1 eV lower for 3 of them, by up to 0.3 eV (16%). It moved their changes of work function, which depend strongly on the packing, by about 0.14 eV (12%) on average, and by up to 1.6 eV. Finer k-points moved 16 layers' energies by at most 0.02 eV (0.3% on average). The layer is a perfect crystal with at most three molecules in its cell, on a flat face. So small a cell can space the heads unevenly, which overstates a layer's crowding. A real layer has disordered chains, domains and pinholes, and may rebuild the face, as thiolates do on Cu, Ag and Au by binding adatoms. The search started from the stated form of the head, with acidic protons free to move, so another form may be lower. No barrier to forming the layer, or to its falling apart, was calculated. The energies leave out the entropy that a gas loses on binding, and any solvent, so they don't by themselves say which density forms. ", "face": {"name": "bare Cu(100)", "made": "The slab was cut from the bulk crystal, with 4 atomic layers. The lowest 2 are held at the bulk's places. It keeps the lattice constants of r²SCAN+rVV10, and was relaxed again in each layer's own cell."}, "molecule": {"formula": "C₁₃H₁₀O₂", "smiles": "OC(=O)c1ccc(cc1)c1ccccc1", "R": "biphenyl-4-yl"}, "equation": "R–COOH → RCOO* + ½ H₂", "notation": "* marks what is on the face, and a negative energy is downhill from the clean face and the gas. A tilt is from the face's normal, and the thickness runs from the clean face's highest atom to each molecule's highest, both other than H, and is averaged over the cell's molecules. The change of work function is that of the vacuum level over the face, against that under the slab.", "layers": [{"molecules_per_nm²": 5.26, "area_per_molecule_Å²": 19.0, "molecules_in_the_cell": 2, "k_points": "8×6", "energy_of_the_equation_per_molecule_eV": {"rev-vdW-DF2": -1.51, "r²SCAN+rVV10": -1.85, "optB88-vdW": -1.91, "BEEF-vdW": -0.82}, "energy_per_area_in_rev-vdW-DF2_eV_per_nm²": -8.0, "change_of_work_function_eV": {"rev-vdW-DF2": -1.35, "r²SCAN+rVV10": -1.4, "optB88-vdW": -1.29, "BEEF-vdW": -1.19}, "work_function_of_the_clean_slab_eV": {"rev-vdW-DF2": 4.81, "r²SCAN+rVV10": 4.66, "optB88-vdW": 4.84, "BEEF-vdW": 4.74}, "tilt_of_each_tail_degrees": [7, 8], "thickness_Å": 11.0, "each_molecule's_bonds_to_the_face_Å": ["O–Cu 1.97, O–Cu 1.98", "O–Cu 1.98, O–Cu 2.10, O–Cu 2.11"], "packings_relaxed_with_the_potential": 78, "DFT's_other_packings_above_it_eV_per_molecule": [0.0, 0.0]}, {"molecules_per_nm²": 4.51, "area_per_molecule_Å²": 22.2, "molecules_in_the_cell": 2, "k_points": "5×7", "energy_of_the_equation_per_molecule_eV": {"rev-vdW-DF2": -1.61, "r²SCAN+rVV10": -1.92, "optB88-vdW": -1.98, "BEEF-vdW": -1.23}, "energy_per_area_in_rev-vdW-DF2_eV_per_nm²": -7.3, "change_of_work_function_eV": {"rev-vdW-DF2": -1.45, "r²SCAN+rVV10": -1.51, "optB88-vdW": -1.38, "BEEF-vdW": -1.29}, "work_function_of_the_clean_slab_eV": {"rev-vdW-DF2": 4.81, "r²SCAN+rVV10": 4.65, "optB88-vdW": 4.83, "BEEF-vdW": 4.73}, "tilt_of_each_tail_degrees": [4, 4], "thickness_Å": 11.0, "each_molecule's_bonds_to_the_face_Å": ["O–Cu 1.98, O–Cu 1.99", "O–Cu 2.08, O–Cu 2.12, O–Cu 2.16, O–Cu 2.18"], "packings_relaxed_with_the_potential": 80, "DFT's_other_packings_above_it_eV_per_molecule": [0.01, 0.01]}, {"molecules_per_nm²": 3.94, "area_per_molecule_Å²": 25.4, "molecules_in_the_cell": 2, "k_points": "6×6", "energy_of_the_equation_per_molecule_eV": {"rev-vdW-DF2": -1.6, "r²SCAN+rVV10": -1.9, "optB88-vdW": -1.94, "BEEF-vdW": -1.28}, "energy_per_area_in_rev-vdW-DF2_eV_per_nm²": -6.3, "change_of_work_function_eV": {"rev-vdW-DF2": -1.42, "r²SCAN+rVV10": -1.48, "optB88-vdW": -1.39, "BEEF-vdW": -1.26}, "work_function_of_the_clean_slab_eV": {"rev-vdW-DF2": 4.82, "r²SCAN+rVV10": 4.67, "optB88-vdW": 4.87, "BEEF-vdW": 4.74}, "tilt_of_each_tail_degrees": [17, 17], "thickness_Å": 10.7, "each_molecule's_bonds_to_the_face_Å": ["O–Cu 2.03, O–Cu 2.04, O–Cu 2.16", "O–Cu 2.03, O–Cu 2.04, O–Cu 2.16"], "packings_relaxed_with_the_potential": 78, "DFT's_other_packings_above_it_eV_per_molecule": [0.0, 0.0]}], "between_the_densities": {"molecules_per_nm²_with_the_lowest_energy_per_molecule": {"rev-vdW-DF2": 4.51, "r²SCAN+rVV10": 4.51, "optB88-vdW": 4.51, "BEEF-vdW": 3.94}, "one_density_is_within_0.05_eV_of_the_lowest_in_every_method": true, "energy_of_each_added_molecule_eV": {"from 3.94 to 4.51 per nm²": {"rev-vdW-DF2": -1.7, "r²SCAN+rVV10": -2.1, "optB88-vdW": -2.3, "BEEF-vdW": -0.9}, "from 4.51 to 5.26 per nm²": {"rev-vdW-DF2": -0.9, "r²SCAN+rVV10": -1.5, "optB88-vdW": -1.5, "BEEF-vdW": 1.6}}, "note": "An added molecule's energy is a small difference between two layers, which magnifies their errors several times."}, "structure_of_one_layer": {"molecules_per_nm²": 4.51, "cell_Å": [[-7.552, 2.518, 0.0], [-2.518, -5.035, 0.0], [0.0, 0.0, 36.0]], "atoms_Å": ["Cu -6.29 -1.26 1.00 held", "Cu -5.04 0.00 2.78 held", "Cu -3.78 1.26 4.65", "Cu -5.06 -2.57 6.53", "Cu -6.29 1.26 1.00 held", "Cu -7.55 -2.52 2.78 held", "Cu -6.29 -1.30 4.65", "Cu -5.00 -0.04 6.43", "Cu -3.78 -1.26 1.00 held", "Cu -2.52 0.00 2.78 held", "Cu -3.76 -3.76 4.65", "Cu -2.50 -2.46 6.49", "Cu -3.78 1.26 1.00 held", "Cu -5.04 -2.52 2.78 held", "Cu -3.80 -1.27 4.64", "Cu -2.52 0.00 6.38", "Cu -1.26 -1.26 1.00 held", "Cu 0.00 0.00 2.78 held", "Cu -8.81 -1.23 4.64", "Cu -7.54 -0.00 6.42", "Cu -3.78 -3.78 1.00 held", "Cu -2.52 -2.52 2.78 held", "Cu -1.25 -1.26 4.64", "Cu -0.03 0.03 6.44", "Cu -8.81 -1.26 1.00 held", "Cu -7.55 0.00 2.78 held", "Cu -6.29 1.26 4.60", "Cu -7.58 -2.52 6.42", "O -4.85 -2.76 8.50", "C -3.73 -2.51 9.06", "O -2.64 -2.23 8.45", "C -3.67 -2.54 10.55", "C -2.67 -1.84 11.23", "C -2.62 -1.87 12.62", "C -3.53 -2.64 13.36", "C -4.52 -3.37 12.67", "C -4.61 -3.30 11.28", "C -3.44 -2.70 14.84", "C -3.37 -1.53 15.60", "C -3.27 -1.58 16.99", "C -3.24 -2.82 17.64", "C -3.31 -4.00 16.89", "C -3.42 -3.94 15.50", "H -1.93 -1.28 10.66", "H -1.83 -1.32 13.15", "H -5.24 -3.97 13.23", "H -5.40 -3.83 10.74", "H -3.41 -0.55 15.10", "H -3.23 -0.66 17.57", "H -3.15 -2.87 18.73", "H -3.26 -4.97 17.39", "H -3.45 -4.87 14.92", "O -6.36 0.12 8.13", "C -6.31 1.25 8.75", "O -6.34 2.39 8.15", "C -6.21 1.22 10.23", "C -6.15 2.42 10.95", "C -6.05 2.39 12.34", "C -6.03 1.16 13.03", "C -6.10 -0.03 12.29", "C -6.18 -0.01 10.90", "C -5.93 1.12 14.51", "C -6.81 0.33 15.26", "C -6.72 0.29 16.65", "C -5.72 1.02 17.31", "C -4.83 1.80 16.57", "C -4.94 1.86 15.18", "H -6.18 3.37 10.42", "H -6.02 3.32 12.90", "H -6.05 -0.99 12.81", "H -6.22 -0.94 10.32", "H -7.61 -0.22 14.76", "H -7.44 -0.30 17.22", "H -5.63 0.97 18.40", "H -4.03 2.35 17.07", "H -4.23 2.46 14.61"]}, "run_times": ["rev-vdW-DF2 relaxation of a molecule in VASP, with the learned potential PET-MAD-S choosing the steps, 2 runs (25 atoms): 323 to 347 s each on 32 vCPUs (AMD EPYC).", "single points of a molecule in VASP, in rev-vdW-DF2, optB88-vdW, BEEF-vdW (25 atoms): 504 s on 32 vCPUs (AMD EPYC).", "single points of a molecule in VASP, in r²SCAN+rVV10 (25 atoms): 459 s on 32 vCPUs (AMD EPYC).", "rev-vdW-DF2 relaxation of a molecule in VASP, with the learned potential PET-MAD-S choosing the steps (2 atoms): 160 s on 8 vCPUs (AMD EPYC).", "single points of a molecule in VASP, in rev-vdW-DF2, optB88-vdW, BEEF-vdW (2 atoms): 206 s on 8 vCPUs (AMD EPYC).", "single points of a molecule in VASP, in r²SCAN+rVV10 (2 atoms): 183 s on 8 vCPUs (AMD EPYC).", "search over packings with the learned potential PET-MAD-S and D3, 3 runs (72 to 80 atoms): 362 to 528 s each on 32 vCPUs (AMD EPYC, Intel Xeon).", "rev-vdW-DF2 relaxation in VASP, with the learned potential PET-MAD-S choosing the steps, 9 runs (72 to 80 atoms): 1,415 to 3,407 s each on 32 vCPUs (AMD EPYC, Intel Xeon).", "rev-vdW-DF2 relaxation in VASP, with the learned potential PET-MAD-S choosing the steps, 6 runs (24 to 32 atoms): 832 to 2,074 s each on 16 vCPUs (AMD EPYC, Intel Xeon).", "single points in VASP, in rev-vdW-DF2, optB88-vdW, BEEF-vdW, 3 runs (72 to 80 atoms): 1,947 to 3,221 s each on 32 vCPUs (AMD EPYC).", "single points in VASP, in r²SCAN+rVV10, 6 runs (24 to 80 atoms): 1,346 to 5,367 s each on 32 vCPUs (AMD EPYC, Intel Xeon).", "single points in VASP, in rev-vdW-DF2, with spin, 3 runs (72 to 80 atoms): 630 to 865 s each on 32 vCPUs (AMD EPYC, Intel Xeon).", "single points in VASP, in rev-vdW-DF2, optB88-vdW, BEEF-vdW, 3 runs (24 to 32 atoms): 1,933 to 2,821 s each on 16 vCPUs (AMD EPYC, Intel Xeon)."]}